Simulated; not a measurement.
{"material": "Pnma InSbS₃(001) on F-43m TbNiSb(110)", "family": "junctions of semiconductors and insulators", "design": {"substrate": "TbNiSb", "film": "InSbS3", "fit": 1}, "method": "One abrupt interface between two stoichiometric slabs in vacuum, at 0 K, with the film strained to the substrate. Indices are on the axes of each space group's standard setting. Each crystal was relaxed beforehand in r²SCAN+rVV10 in VASP. The learned potential PET-MAD ranked its faces and endings, and with D3 chose the arrangement, and but for magnetic metals and some other magnets set the film's thinning and inner displacements and each slab's far face, which DFT holds as they are. r²SCAN+rVV10 in our DFT code (PAW, 480 eV, dipole correction) relaxed up to 6 Å on each side of the interface, and the same atoms of each slab alone, for up to three pairs of endings. The values are those of the pair with the highest work of separation less the cost of its two cuts, which is the potential's less what the bare slabs gain in DFT. Band edges are those of the unstrained bulk crystals in HSE06, plus any spin–orbit shift from r²SCAN in VASP, lined up by the atoms' potentials in each slab's middle, and followed to the interface along any field there.", "check_against_measurements": {"summary": "The valence offsets were compared with published measurements on 103 pairs, whatever face was measured, and the conduction offsets on 40, many of them derived from measured gaps. They were 0.91 and 0.93 eV off (root mean square). Half of the valence offsets were within 0.38 eV, but 19 missed by over 1 eV, and the worst by 3.9 eV. Sorted afterwards, those with a face that is said to be made neutral by a partly filled plane, or with a warning of a field, did no better than predicting no change, and those with a gap of over 6 eV were about 1.2 eV off. The work and the dipole are unchecked. About a fifth of the library was added after this comparison: most of its magnets, ordered alloys and semimetals, every crystal of over 24 atoms, and those with Pr, Nd or a noble gas.", "properties": {"valence offset": {"bar": "missed, with a mean error in a change of 0.92 eV, against a bar of 0.35 and 1.76 for predicting no change", "least_change_taken_as_resolved": "0.95 eV"}, "conduction offset": {"bar": "missed, with a mean error in a change of 0.70 eV, against a bar of 0.35 and 1.42 for predicting no change", "least_change_taken_as_resolved": "0.95 eV"}}}, "known_limit": "Where our DFT code holds a lanthanide's 4f shell in the core, it uses pslibrary's PAW files with an added f projector. That projector was set by agreement with VASP, so a repeat in VASP isn't wholly independent.", "warnings": ["The 4f electrons of Tb are held in the core, as for a trivalent atom, by pslibrary's PAW files with an added f projector that was set by agreement with VASP.", "Nothing tests how far the two crystals would react in time, or whether this interface could be grown. Other faces, endings or oxygen contents can give very different values."], "caution": "Some of these results are doubtful; see the notes after them.", "substrate": {"formula": "TbNiSb", "space_group": "F-43m", "lattice_lengths_A": [6.316, 6.316, 6.316], "face": "(110)", "cells_in_the_ending": 1, "outer_planes_before_relaxing": "TbNiSb, TbNiSb at 2.2 Å", "on_the_relaxed_bare_face": "each element's outermost atom lies at a depth of 0.0 Å for Sb, 0.1 Å for Tb and 0.3 Å for Ni", "hse06_gap_eV": 0.45, "r2scan_rvv10_gap_without_spin_orbit_coupling_eV": 0.43, "spin_orbit_coupling_included": true, "bare_ionisation_energy_eV": 3.84, "bare_electron_affinity_eV": 3.4}, "film": {"formula": "InSbS3", "space_group": "Pnma", "lattice_lengths_A": [9.315, 3.827, 13.332], "face": "(001)", "cells_in_the_ending": 1, "outer_planes_before_relaxing": "S, Sb at 0.8 Å, S at 1.2 Å, In at 2.2 Å", "on_the_relaxed_bare_face": "each element's outermost atom lies at a depth of 0.0 Å for S, 1.0 Å for Sb and 2.0 Å for In", "note": "The lattice lengths are the unstrained crystal's, and the bare levels the strained film's.", "hse06_gap_eV": 2.15, "r2scan_rvv10_gap_without_spin_orbit_coupling_eV": 1.7, "spin_orbit_coupling_included": true, "bare_ionisation_energy_eV": 6.53, "bare_electron_affinity_eV": 4.38}, "fit": "4 cells of InSbS₃(001) on 5 of TbNiSb(110), with [010] along [1-1-2], in 141.0 Å² and 270 atoms; the film is strained by +3.3% and −4.3% in the plane and +0.7% along its normal", "values": {"valence_offset_eV": -1.8, "conduction_offset_eV": -0.1, "work_of_separation_J_per_m2": 1.21, "shortest_distance_across_A": 2.26, "interface_dipole_eV": 0.88, "alignment": "between types I and II, as the two conduction edges are nearly level"}, "standard_errors": {}, "definitions": {"valence_offset_eV": "The film's valence edge less the substrate's.", "conduction_offset_eV": "The film's conduction edge less the substrate's.", "work_of_separation_J_per_m2": "The energy to part the interface into two relaxed slabs, with the film still strained.", "shortest_distance_across_A": "The shortest distance between an atom of the substrate and one of the film.", "interface_dipole_eV": "How far joining raises the film's levels against the substrate's, from where a common vacuum level puts them."}, "search": ["the learned potential PET-MAD, with D3's dispersion, relaxed 32 placings, and has a work of separation of 1.07 J/m² for this one", "TbNiSb ends, before relaxing and in one cell of its face, in TbNiSb, TbNiSb at 2.2 Å", "InSbS₃ ends, before relaxing and in one cell of its face, in S, Sb at 0.8 Å, S at 1.2 Å, In at 2.2 Å", "the potential has no spin, and was given Y in place of Tb"], "other_endings": [], "bonding": "shortest distance across 2.26 Å (S–Ni, the film's atom first); contacts within 1.17 times their covalent radii and 0.7 Å of both atoms' shortest: S–Ni 2.8 per nm² at 2.26–2.34 Å, Sb–Ni 1.4 per nm² at 2.45–2.52 Å, S–Tb 7.8 per nm² at 2.66–2.96 Å, Sb–Sb 2.1 per nm² at 2.97–3.04 Å, Sb–Tb 0.7 per nm² at 3.28 Å", "structure": {"cell_A": [[4.466, 6.316, 0.0], [-13.398, 12.632, 0.0], [0.0, 0.0, 56.0]], "symbols": "Tb Ni Sb Tb Ni Sb Tb Ni Sb Tb Ni Sb Tb Ni Sb Tb Ni Sb Tb Ni Sb Tb Ni Sb Tb Ni Sb Tb Ni Sb Tb Ni Sb Tb Ni Sb Tb Ni Sb Tb Ni Sb Tb Ni Sb Tb Ni Sb Tb Ni Sb Tb Ni Sb Tb Ni Sb Tb Ni Sb Tb Ni Sb Tb Ni Sb Tb Ni Sb Tb Ni Sb Tb Ni Sb Tb Ni Sb Tb Ni Sb Tb Ni Sb Tb Ni Sb Tb Ni Sb Tb Ni Sb Tb Ni Sb Tb Ni Sb Tb Ni Sb Tb Ni Sb Tb Ni Sb Tb Ni Sb Tb Ni Sb Tb Ni Sb Tb Ni Sb Tb Ni Sb Tb Ni Sb Tb Ni Sb Tb Ni Sb Tb Ni Sb Tb Ni Sb Tb Ni Sb Tb Ni Sb Tb Ni Sb Tb Ni Sb S Sb S In S S In S Sb S S Sb S In S S In S Sb S S Sb S In S S In S Sb S S Sb S In S S In S Sb S S Sb S In S S In S Sb S S Sb S In S S In S Sb S S Sb S In S S In S Sb S S Sb S In S S In S Sb S S Sb S In S S In S Sb S S Sb S In S S In S Sb S S Sb S In S S In S Sb S S Sb S In S S In S Sb S", "substrate_atoms": 150, "positions_from_the_learned_potential_A": [[-6.7, 15.83, 7.38], [-8.94, 14.14, 7.57], [-6.7, 12.7, 7.32], [-8.93, 12.63, 9.63], [-11.17, 11.03, 9.62], [-8.93, 15.8, 9.61], [-6.7, 15.79, 11.86], [-8.93, 14.21, 11.86], [-6.7, 12.63, 11.86], [-8.93, 12.63, 14.09], [-11.16, 11.05, 14.09], [-8.93, 15.79, 14.09], [-6.7, 15.79, 16.32], [-8.93, 14.21, 16.32], [-6.7, 12.63, 16.32], [-8.93, 12.63, 18.55], [-11.16, 11.05, 18.55], [-8.93, 15.79, 18.55], [-6.7, 15.79, 20.79], [-8.93, 14.21, 20.79], [-6.7, 12.63, 20.79], [-8.94, 12.61, 23.0], [-11.18, 11.07, 22.97], [-8.95, 15.77, 22.98], [-6.69, 15.76, 25.11], [-8.94, 14.16, 25.21], [-6.69, 12.63, 25.24], [-8.87, 12.73, 27.66], [-11.22, 11.05, 27.29], [-8.88, 15.81, 27.27], [-2.24, 9.52, 7.38], [-4.47, 7.83, 7.57], [-2.23, 6.38, 7.32], [-4.47, 6.31, 9.63], [-2.23, 11.03, 9.62], [-4.47, 9.49, 9.61], [-2.23, 9.47, 11.86], [-4.47, 7.89, 11.86], [-2.23, 6.32, 11.86], [-4.47, 6.32, 14.09], [-2.23, 11.05, 14.09], [-4.47, 9.47, 14.09], [-2.23, 9.47, 16.32], [-4.47, 7.89, 16.32], [-2.23, 6.32, 16.32], [-4.47, 6.32, 18.55], [-2.23, 11.05, 18.55], [-4.47, 9.47, 18.55], [-2.23, 9.47, 20.79], [-4.47, 7.89, 20.79], [-2.23, 6.32, 20.79], [-4.43, 6.33, 23.06], [-2.2, 11.07, 23.0], [-4.44, 9.47, 23.03], [-2.09, 9.46, 25.22], [-4.42, 7.96, 25.31], [-2.19, 6.35, 25.4], [-4.46, 6.47, 27.6], [-2.32, 11.06, 27.47], [-4.51, 9.85, 27.07], [-6.7, 9.52, 7.38], [-4.47, 14.14, 7.57], [-6.7, 6.38, 7.32], [-4.47, 12.63, 9.63], [-6.7, 11.03, 9.62], [-8.93, 9.49, 9.61], [-6.7, 9.47, 11.86], [-4.47, 14.21, 11.86], [-6.7, 6.32, 11.86], [-4.47, 12.63, 14.09], [-6.7, 11.05, 14.09], [-8.93, 9.47, 14.09], [-6.7, 9.47, 16.32], [-4.47, 14.21, 16.32], [-6.7, 6.32, 16.32], [-4.47, 12.63, 18.55], [-6.7, 11.05, 18.55], [-8.93, 9.47, 18.55], [-6.7, 9.47, 20.79], [-4.47, 14.21, 20.79], [-2.23, 12.63, 20.79], [-4.46, 12.61, 23.01], [-6.7, 11.07, 22.97], [-8.95, 9.45, 22.94], [-6.79, 9.45, 25.12], [-4.5, 14.16, 25.23], [-2.25, 12.64, 25.28], [-4.56, 12.96, 27.8], [-6.68, 11.08, 27.32], [-8.95, 9.63, 27.29], [2.23, 3.2, 7.38], [-0.0, 1.51, 7.57], [-11.16, 12.7, 7.32], [-8.93, 18.94, 9.63], [2.23, 4.71, 9.62], [-0.0, 3.17, 9.61], [-11.16, 15.79, 11.86], [-0.0, 1.58, 11.86], [-11.16, 12.63, 11.86], [0.0, 0.0, 14.09], [2.23, 4.74, 14.09], [-0.0, 3.16, 14.09], [2.23, 3.16, 16.32], [-0.0, 1.58, 16.32], [-11.16, 12.63, 16.32], [-0.0, 0.0, 18.55], [2.23, 4.74, 18.55], [-0.0, 3.16, 18.55], [2.23, 3.16, 20.79], [-0.0, 1.58, 20.79], [-11.16, 12.63, 20.79], [4.44, 6.31, 23.04], [2.21, 4.74, 23.0], [-0.02, 3.15, 23.01], [2.21, 3.14, 25.19], [-0.03, 1.55, 25.27], [-11.17, 12.64, 25.25], [0.05, 0.08, 27.7], [2.23, 4.67, 27.46], [-0.04, 3.26, 27.36], [-2.24, 3.2, 7.38], [-0.0, 7.83, 7.57], [2.23, 6.38, 7.32], [0.0, 6.31, 9.63], [-2.23, 4.71, 9.62], [-0.0, 9.49, 9.61], [-2.23, 3.16, 11.86], [-0.0, 7.89, 11.86], [2.23, 6.32, 11.86], [-0.0, 6.32, 14.09], [-2.23, 4.74, 14.09], [-0.0, 9.47, 14.09], [-2.23, 3.16, 16.32], [-0.0, 7.89, 16.32], [2.23, 6.32, 16.32], [-0.0, 6.32, 18.55], [-2.23, 4.74, 18.55], [-0.0, 9.47, 18.55], [-2.23, 3.16, 20.79], [-0.0, 7.89, 20.79], [2.23, 6.32, 20.79], [0.01, 6.34, 23.1], [-2.22, 4.76, 23.02], [0.02, 9.49, 22.97], [-2.27, 3.14, 25.23], [0.03, 7.75, 25.57], [2.22, 6.31, 25.41], [0.09, 6.24, 28.15], [-2.22, 4.67, 27.35], [0.03, 9.53, 27.56], [-3.01, 6.14, 48.68], [-5.35, 5.37, 47.74], [-1.39, 2.95, 47.56], [-1.46, 5.34, 46.75], [-11.09, 15.68, 46.1], [-4.23, 4.6, 45.7], [-0.46, 2.35, 45.26], [-0.52, 4.72, 44.4], [-10.06, 14.95, 43.95], [0.94, 1.61, 43.18], [-2.97, 3.97, 41.98], [-0.61, 4.69, 41.2], [-9.94, 14.94, 40.77], [-4.3, 4.69, 39.85], [-0.33, 2.3, 39.43], [-1.62, 5.4, 39.01], [-11.06, 15.64, 38.58], [-5.42, 5.39, 37.65], [-1.34, 3.01, 37.23], [1.02, 3.73, 36.45], [-2.88, 6.11, 35.28], [-5.32, 5.42, 34.88], [-1.31, 3.18, 33.88], [-1.24, 5.52, 33.07], [-11.15, 15.8, 32.55], [-4.76, 4.54, 32.48], [-0.16, 2.32, 31.64], [-0.46, 4.9, 30.73], [-9.85, 15.23, 30.38], [-11.99, 13.97, 29.7], [-0.78, 9.29, 48.68], [-3.11, 8.53, 47.74], [0.84, 6.11, 47.56], [0.77, 8.5, 46.75], [-8.86, 18.84, 46.1], [-2.0, 7.76, 45.7], [1.77, 5.51, 45.26], [1.72, 7.88, 44.4], [-12.3, 11.8, 43.95], [3.18, 4.77, 43.18], [-0.74, 7.13, 41.98], [1.63, 7.85, 41.2], [-12.17, 11.78, 40.77], [-2.07, 7.85, 39.85], [1.9, 5.46, 39.43], [0.61, 8.56, 39.01], [-8.82, 18.8, 38.58], [-3.18, 8.55, 37.65], [0.89, 6.17, 37.23], [3.25, 6.89, 36.45], [-0.65, 9.27, 35.28], [-3.05, 8.56, 34.83], [0.86, 6.4, 34.01], [0.96, 8.7, 33.02], [-8.94, 18.86, 32.78], [-2.21, 7.77, 32.31], [2.13, 5.67, 31.87], [1.87, 7.99, 30.75], [-10.99, 11.56, 29.65], [2.92, 4.94, 29.52], [-8.6, 14.03, 48.68], [-10.93, 13.27, 47.74], [-6.97, 10.84, 47.56], [-7.04, 13.24, 46.75], [-3.27, 10.95, 46.1], [-9.81, 12.49, 45.7], [-6.05, 10.24, 45.26], [-6.1, 12.62, 44.4], [-2.25, 10.22, 43.95], [-4.64, 9.51, 43.18], [-8.55, 11.87, 41.98], [-6.19, 12.59, 41.2], [-2.12, 10.2, 40.77], [-9.88, 12.59, 39.85], [-5.91, 10.2, 39.43], [-7.2, 13.3, 39.01], [-3.24, 10.91, 38.58], [-11.0, 13.29, 37.65], [-6.92, 10.91, 37.23], [-4.57, 11.63, 36.45], [-8.47, 14.01, 35.28], [-10.77, 13.31, 34.6], [-6.95, 10.85, 33.47], [-7.31, 13.3, 33.22], [-3.86, 10.94, 31.72], [-9.77, 12.64, 32.35], [-6.27, 10.29, 31.05], [-6.68, 12.18, 29.32], [-2.2, 10.04, 29.75], [-4.44, 8.65, 29.34], [-10.83, 10.87, 48.68], [-8.7, 16.42, 47.74], [-4.74, 14.0, 47.56], [-9.28, 10.08, 46.75], [-5.51, 7.79, 46.1], [-7.58, 15.65, 45.7], [-3.81, 13.4, 45.26], [-8.33, 9.46, 44.4], [-4.48, 7.06, 43.95], [-2.4, 12.67, 43.18], [-6.32, 15.03, 41.98], [-8.42, 9.43, 41.2], [-4.35, 7.05, 40.77], [-7.65, 15.75, 39.85], [-3.68, 13.35, 39.43], [-9.44, 10.14, 39.01], [-5.47, 7.75, 38.58], [-8.77, 16.45, 37.65], [-4.69, 14.07, 37.23], [-6.8, 8.47, 36.45], [-10.7, 10.85, 35.28], [-8.58, 16.65, 34.29], [-4.89, 14.02, 33.94], [-9.42, 10.13, 33.02], [-5.63, 7.78, 32.54], [-7.5, 15.68, 32.23], [-3.53, 13.36, 31.96], [-8.54, 9.11, 30.7], [-4.06, 6.55, 31.11], [-2.21, 12.61, 29.14]], "relaxed_positions_A": [[-6.7, 15.83, 7.38], [-8.94, 14.14, 7.57], [-6.7, 12.7, 7.32], [-8.93, 12.63, 9.63], [-11.17, 11.03, 9.62], [-8.93, 15.8, 9.61], [-6.7, 15.79, 11.86], [-8.93, 14.21, 11.86], [-6.7, 12.63, 11.86], [-8.93, 12.63, 14.09], [-11.16, 11.05, 14.09], [-8.93, 15.79, 14.09], [-6.7, 15.79, 16.32], [-8.93, 14.21, 16.32], [-6.7, 12.63, 16.32], [-8.93, 12.63, 18.55], [-11.16, 11.05, 18.55], [-8.93, 15.79, 18.55], [-6.7, 15.79, 20.79], [-8.93, 14.21, 20.79], [-6.7, 12.63, 20.79], [-8.92, 12.62, 23.02], [-11.16, 11.06, 23.0], [-8.92, 15.79, 22.98], [-6.7, 15.73, 25.19], [-8.92, 14.17, 25.25], [-6.66, 12.6, 25.28], [-8.87, 12.68, 27.58], [-11.15, 11.05, 27.39], [-8.94, 15.87, 27.31], [-2.24, 9.52, 7.38], [-4.47, 7.83, 7.57], [-2.23, 6.38, 7.32], [-4.47, 6.31, 9.63], [-2.23, 11.03, 9.62], [-4.47, 9.49, 9.61], [-2.23, 9.47, 11.86], [-4.47, 7.89, 11.86], [-2.23, 6.32, 11.86], [-4.47, 6.32, 14.09], [-2.23, 11.05, 14.09], [-4.47, 9.47, 14.09], [-2.23, 9.47, 16.32], [-4.47, 7.89, 16.32], [-2.23, 6.32, 16.32], [-4.47, 6.32, 18.55], [-2.23, 11.05, 18.55], [-4.47, 9.47, 18.55], [-2.23, 9.47, 20.79], [-4.47, 7.89, 20.79], [-2.23, 6.32, 20.79], [-4.46, 6.32, 23.04], [-2.23, 11.06, 23.02], [-4.46, 9.47, 23.0], [-2.2, 9.46, 25.25], [-4.46, 7.92, 25.25], [-2.17, 6.33, 25.26], [-4.49, 6.5, 27.52], [-2.24, 11.0, 27.48], [-4.54, 9.64, 27.39], [-6.7, 9.52, 7.38], [-4.47, 14.14, 7.57], [-6.7, 6.38, 7.32], [-4.47, 12.63, 9.63], [-6.7, 11.03, 9.62], [-8.93, 9.49, 9.61], [-6.7, 9.47, 11.86], [-4.47, 14.21, 11.86], [-6.7, 6.32, 11.86], [-4.47, 12.63, 14.09], [-6.7, 11.05, 14.09], [-8.93, 9.47, 14.09], [-6.7, 9.47, 16.32], [-4.47, 14.21, 16.32], [-6.7, 6.32, 16.32], [-4.47, 12.63, 18.55], [-6.7, 11.05, 18.55], [-8.93, 9.47, 18.55], [-6.7, 9.47, 20.79], [-4.47, 14.21, 20.79], [-2.23, 12.63, 20.79], [-4.47, 12.62, 23.02], [-6.7, 11.05, 23.01], [-8.93, 9.46, 22.99], [-6.72, 9.44, 25.2], [-4.48, 14.16, 25.29], [-2.28, 12.62, 25.28], [-4.52, 12.8, 27.82], [-6.71, 11.02, 27.43], [-8.95, 9.6, 27.34], [2.23, 3.2, 7.38], [-0.0, 1.51, 7.57], [-11.16, 12.7, 7.32], [-8.93, 18.94, 9.63], [2.23, 4.71, 9.62], [-0.0, 3.17, 9.61], [-11.16, 15.79, 11.86], [0.0, 1.58, 11.86], [-11.16, 12.63, 11.86], [0.0, 0.0, 14.09], [2.23, 4.74, 14.09], [0.0, 3.16, 14.09], [2.23, 3.16, 16.32], [0.0, 1.58, 16.32], [-11.16, 12.63, 16.32], [0.0, 0.0, 18.55], [2.23, 4.74, 18.55], [0.0, 3.16, 18.55], [2.23, 3.16, 20.79], [0.0, 1.58, 20.79], [-11.16, 12.63, 20.79], [4.45, 6.33, 23.06], [2.24, 4.76, 22.99], [-0.01, 3.17, 22.98], [2.25, 3.13, 25.16], [-0.01, 1.65, 25.27], [-11.15, 12.61, 25.26], [0.0, 0.14, 27.56], [2.25, 4.69, 27.36], [0.01, 3.58, 27.24], [-2.24, 3.2, 7.38], [-0.0, 7.83, 7.57], [2.23, 6.38, 7.32], [0.0, 6.31, 9.63], [-2.23, 4.71, 9.62], [-0.0, 9.49, 9.61], [-2.23, 3.16, 11.86], [0.0, 7.89, 11.86], [2.23, 6.32, 11.86], [0.0, 6.32, 14.09], [-2.23, 4.74, 14.09], [0.0, 9.47, 14.09], [-2.23, 3.16, 16.32], [0.0, 7.89, 16.32], [2.23, 6.32, 16.32], [0.0, 6.32, 18.55], [-2.23, 4.74, 18.55], [0.0, 9.47, 18.55], [-2.23, 3.16, 20.79], [0.0, 7.89, 20.79], [2.23, 6.32, 20.79], [0.02, 6.33, 23.04], [-2.23, 4.76, 23.0], [-0.0, 9.48, 23.01], [-2.24, 3.15, 25.2], [0.01, 7.89, 25.32], [2.18, 6.32, 25.34], [0.46, 6.54, 28.73], [-2.13, 4.87, 27.37], [0.11, 9.59, 27.44], [-3.26, 6.33, 48.78], [-5.6, 5.57, 47.84], [-1.64, 3.14, 47.66], [-1.71, 5.54, 46.85], [-11.34, 15.88, 46.2], [-4.48, 4.79, 45.8], [-0.72, 2.54, 45.36], [-0.77, 4.91, 44.5], [-10.31, 15.15, 44.05], [0.69, 1.81, 43.28], [-3.22, 4.17, 42.08], [-0.86, 4.89, 41.3], [-10.19, 15.14, 40.87], [-4.55, 4.89, 39.95], [-0.58, 2.5, 39.53], [-1.87, 5.6, 39.11], [-11.31, 15.84, 38.68], [-5.67, 5.59, 37.75], [-1.59, 3.21, 37.33], [0.77, 3.93, 36.55], [-3.14, 6.31, 35.38], [-5.51, 5.62, 34.82], [-1.67, 3.3, 34.04], [-1.44, 5.61, 33.18], [-11.26, 15.91, 32.92], [-4.98, 4.73, 32.47], [-0.14, 2.45, 32.02], [-0.39, 4.82, 30.99], [-9.91, 14.7, 29.95], [-12.36, 14.23, 29.66], [-1.03, 9.49, 48.78], [-3.37, 8.72, 47.84], [0.59, 6.3, 47.66], [0.52, 8.7, 46.85], [-9.11, 19.04, 46.2], [-2.25, 7.95, 45.8], [1.52, 5.7, 45.36], [1.47, 8.07, 44.5], [-12.55, 11.99, 44.05], [2.93, 4.97, 43.28], [-0.99, 7.33, 42.08], [1.37, 8.04, 41.3], [-12.42, 11.98, 40.87], [-2.32, 8.05, 39.95], [1.65, 5.65, 39.53], [0.36, 8.75, 39.11], [-9.07, 19.0, 38.68], [-3.43, 8.75, 37.75], [0.64, 6.37, 37.33], [3.0, 7.09, 36.55], [-0.9, 9.46, 35.38], [-3.23, 8.69, 34.56], [0.64, 6.48, 34.2], [0.61, 8.76, 33.16], [-9.08, 18.99, 32.78], [-2.36, 7.84, 32.39], [2.0, 5.65, 31.97], [1.52, 8.04, 30.95], [-11.14, 11.91, 29.68], [2.83, 5.48, 29.4], [-8.85, 14.22, 48.78], [-11.18, 13.46, 47.84], [-7.23, 11.04, 47.66], [-7.3, 13.43, 46.85], [-3.52, 11.14, 46.2], [-10.06, 12.69, 45.8], [-6.3, 10.44, 45.36], [-6.35, 12.81, 44.5], [-2.5, 10.41, 44.05], [-4.89, 9.7, 43.28], [-8.81, 12.06, 42.08], [-6.44, 12.78, 41.3], [-2.37, 10.4, 40.87], [-10.13, 12.78, 39.95], [-6.16, 10.39, 39.53], [-7.46, 13.49, 39.11], [-3.49, 11.1, 38.68], [-11.25, 13.48, 37.75], [-7.17, 11.1, 37.33], [-4.82, 11.82, 36.55], [-8.72, 14.2, 35.38], [-11.03, 13.5, 34.58], [-7.22, 11.03, 33.71], [-7.51, 13.48, 33.35], [-4.11, 11.01, 31.61], [-9.95, 12.78, 32.46], [-6.55, 10.61, 31.29], [-6.78, 12.36, 29.35], [-2.26, 9.18, 29.23], [-2.22, 6.54, 28.9], [-11.08, 11.07, 48.78], [-8.95, 16.62, 47.84], [-4.99, 14.2, 47.66], [-9.53, 10.27, 46.85], [-5.76, 7.98, 46.2], [-7.83, 15.85, 45.8], [-4.06, 13.6, 45.36], [-8.58, 9.65, 44.5], [-4.73, 7.25, 44.05], [-2.66, 12.86, 43.28], [-6.57, 15.22, 42.08], [-8.67, 9.62, 41.3], [-4.6, 7.24, 40.87], [-7.9, 15.94, 39.95], [-3.93, 13.55, 39.53], [-9.69, 10.33, 39.11], [-5.72, 7.94, 38.68], [-9.02, 16.64, 37.75], [-4.94, 14.26, 37.33], [-7.05, 8.67, 36.55], [-10.95, 11.04, 35.38], [-8.8, 16.7, 34.34], [-5.08, 14.13, 34.05], [-9.68, 10.26, 33.17], [-5.99, 7.98, 32.66], [-7.65, 15.82, 32.29], [-3.85, 13.43, 31.98], [-8.72, 9.32, 30.81], [-4.65, 6.77, 31.03], [-2.16, 12.63, 29.16]], "largest_force_eV_per_A": 0.067}, "notes_on_the_results": {"warnings": ["The joined cell has rearranged, moving an atom of Tb in TbNiSb by 1.3 Å and an atom of S in InSbS₃ by 4.2 Å, and another search could end elsewhere.", "The crystals have begun to react or mix, and the values include that. These atoms have lost at least half of their shortest bonds to their own crystal, and are bonded to the other: 2 S of InSbS₃ (from Sb to Ni), 1 S of InSbS₃ (from In to Ni) and 1 Sb of InSbS₃ (from S to Ni)."]}, "run_times": ["structure search with the learned potential PET-MAD and D3 (270 atoms): 663 s on 16 vCPUs (AMD EPYC).", "r²SCAN+rVV10 potentials and edges of a bulk crystal in our DFT code, 2 runs (3 to 20 atoms): 6 to 7 s each on 16 vCPUs (AMD EPYC, Intel Xeon).", "HSE06 band edges of a bulk crystal in our DFT code (3 atoms): 18 s on 16 vCPUs (AMD EPYC).", "HSE06 band edges of a bulk crystal in our DFT code (20 atoms): 15 s on 16 vCPUs (AMD EPYC).", "r²SCAN+rVV10 relaxation of a slab in our DFT code, 5 runs (120 to 270 atoms): 142 to 4,440 s each on 16 vCPUs (Intel Xeon).", "r²SCAN+rVV10 single point of a slab in our DFT code (270 atoms): 798 s on 60 vCPUs (Intel Xeon).", "r²SCAN+rVV10 single point of a slab in our DFT code, 2 runs (120 to 150 atoms): 229 to 330 s each on 16 vCPUs (Intel Xeon)."]}